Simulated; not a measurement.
{"formula": "Ga2P3O9F3", "space_group": "P6_3/m", "property": "Bader charges", "method": {"name": "r²SCAN, with Bader's analysis of the density", "program": "our DFT code", "known_error": "In our tests on over 100 crystals, our DFT code's and VASP's mean charges of an element differed by 0.01 e in the median, and by about 0.3 e at most, in perchlorates, where our DFT code's match a calculation with all the electrons."}, "notes": ["A Bader charge is not an oxidation state: in a salt it's usually smaller, and in an alloy it also counts how the atoms share the space.", "Our own script averages the atoms' charges, and gives any maximum of the density on a bond between two like atoms of a non-metal or metalloid to those atoms.", "The remaining notes are on the crystal's structure and ground state.", "The gap in r²SCAN is typically 20 to 30% too narrow, by our tests."], "structure": {"cell": {"a": 8.246, "c": 7.247}, "sites": [["Ga", "4f", "1/3", "2/3", 0.0495], ["P", "6h", 0.3742, 0.0435, 0.25], ["O", "6h", 0.1381, 0.5226, 0.25], ["O", "12i", 0.1533, 0.7039, 0.5744], ["F", "6h", 0.0253, 0.1893, 0.25]], "relaxed_in": "r²SCAN", "starting_structure": "a guess, made by putting other elements into another crystal's structure, and relaxing or resizing it with learned potentials"}, "values": {"mean_charges_e": {"Ga": 2.15, "P": 3.93, "O": -1.51, "F": -0.82}, "mean_basin_volumes_Å3": {"Ga": 6.8, "P": 2.7, "O": 15.4, "F": 15.5}}, "ground_state": {"method": "r²SCAN", "program": "our DFT code", "energy_above_hull_meV_per_atom": 0, "magnetic_order": "none"}, "notes_on_the_results": {"notes": ["The basins leave out 3% of the cell, where the density is under 0.001 electrons per bohr³."]}, "run_times": {"this_property": ["Our DFT code, r²SCAN single point with Bader charges (34 atoms, 5×5×5 k-mesh): 21 s on 16 vCPUs (AMD EPYC)."]}}